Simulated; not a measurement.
{"formula": "LaMnAl4", "space_group": "Cmcm", "property": "orbital make-up of the electronic states", "method": {"name": "r²SCAN, with Löwdin's projections of the states", "program": "our DFT code", "known_error": "In our tests on 61 crystals, our DFT code and VASP agreed within 0.05 eV on a centre and 1 point on a share nine times in ten, but another choice of orbitals often changes a share by 10 to 60% of itself, and typically moves a centre by 0.1 eV, or by 0.3 for an early metal's d and 0.7 for a metal's p."}, "notes": ["Our DFT code projects the states on free atoms' orbitals, made orthogonal by Löwdin's method, and our own script averages over energy, so counts and shares are approximate.", "A shell's centre is the mean energy of the middle 80% of its filled states, over all its element's atoms, and its marks are the means around their 10% and 90% points. Its count includes its share of the bonds, so a formally empty shell has one too.", "Energies are from the Fermi level, and states are counted down to −12 eV, or −17 for La 5d and Al 3p. A shell may have gaps between its marks, so its centre is a mean and needn't be a level. Weight in a distant band can pull a mark far out, and the centre too.", "Densities of states are of both spins, and are converged to about 5%, except beside narrow peaks and in dips. Those at the Fermi level are averaged over about 0.1 eV, so beside a steep edge they take in its tail.", "The rest of the states lies in shells that aren't named, such as most elements' outer s, or in no orbital, as between the atoms. Most metals' empty p shells aren't projected on, so their neighbours' counts and shares take in part of that weight.", "The d shell of La is wide enough to take in part of the neighbours' states, so its weight in the filled states and at the Fermi level can be too high.", "The f shell of La is empty in the free atom, so its count is mixed in from other states, and its weight in the filled states and at the Fermi level depends much on the projection.", "The remaining notes are on the crystal's structure and ground state.", "r²SCAN can give a metal moments that are too large, or that the real one lacks, and can choose the wrong order."], "structure": {"cell": {"a": 4.249, "b": 16.333, "c": 6.747}, "sites": [["La", "4c", 0, 0.3852, 0.25], ["Mn", "4c", 0, 0.7305, 0.25], ["Al", "4a", 0, 0, 0], ["Al", "4c", 0, 0.5788, 0.25], ["Al", "8f", 0, 0.1801, 0.0577]], "relaxed_in": "r²SCAN", "starting_structure": "a guess, made by putting other elements into a known structure and scaling its cell"}, "values": {"filled_shells": {"La 5d": {"electrons_per_atom": 2.5, "centre_eV": -2.33, "lower_mark_eV": -5.6, "upper_mark_eV": -0.5}, "La 4f": {"electrons_per_atom": 0.2, "centre_eV": -1.31, "lower_mark_eV": -3.9, "upper_mark_eV": -0.1}, "Mn 3d": {"electrons_per_atom": 5.7, "centre_eV": -2.72, "lower_mark_eV": -4.1, "upper_mark_eV": -0.8}, "Al 3p": {"electrons_per_atom": 2.1, "centre_eV": -3.04, "lower_mark_eV": -7.6, "upper_mark_eV": -0.7}}, "states_at_the_fermi_level_per_eV_per_atom": 0.48, "mean_states_per_eV_per_atom_in_ranges_from_the_fermi_level": {"−1.5 to 0 eV": 0.54, "−0.3 to 0 eV": 0.47, "0 to 0.3 eV": 0.43, "0 to 1.5 eV": 0.53}, "shares_at_the_fermi_level_percent": {"Al 3p": 38, "Mn 3d": 26, "La 5d": 18, "La 4f": 4, "the rest": 14}, "states_at_the_fermi_level_per_eV_per_atom_of_its_element": {"La 5d": 0.52, "La 4f": 0.12, "Mn 3d": 0.75, "Al 3p": 0.28}}, "ground_state": {"method": "r²SCAN", "program": "our DFT code", "energy_above_hull_meV_per_atom": 104, "magnetic_order": "antiferromagnetic"}, "notes_on_the_results": {"notes": ["Within 1.5 eV of the Fermi level the density of states, per eV and atom and averaged over about 0.1 eV, is highest (0.82) at +1.35 eV. Within 1.5 eV of the Fermi level it is lowest (0.38) at +0.55 eV.", "The remaining notes are on the crystal's structure and ground state.", "Another structure of this formula, one built by analogy with a form of LaCoAl₄, in space group Pmma, lies 40 meV per atom below the crystal."]}, "run_times": {"this_property": ["Our DFT code, r²SCAN single point with density of states (24 atoms, 162 k-points, 640-point k-mesh for the density of states, spin-polarised): 2.0 min on 16 vCPUs (Intel Xeon)."]}}